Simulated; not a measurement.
{"formula": "Ni5SiBi", "space_group": "P4/mmm", "property": "Bader charges", "method": {"name": "r²SCAN, with Bader's analysis of the density", "program": "our DFT code", "known_error": "In our tests on over 100 crystals, our DFT code's and VASP's mean charges of an element differed by 0.01 e in the median, and by about 0.3 e at most, in perchlorates, where our DFT code's match a calculation with all the electrons."}, "notes": ["Sites are numbered by element in the order of the structure's list, and are given only where an element's atoms differ by 0.05 e or more.", "A Bader charge is not an oxidation state: in a salt it's usually smaller, and in an alloy it also counts how the atoms share the space.", "Our own script averages the atoms' charges, and gives any maximum of the density on a bond between two like atoms of a non-metal or metalloid to those atoms.", "Electrons between the atoms, as in an electride, count as an atom's unless the density has a maximum there.", "The values leave out spin–orbit coupling."], "values": {"mean_charges_e": {"Ni": -0.16, "Si": 0.58, "Bi": 0.23}, "charges_of_unlike_sites_e": {"Ni1": -0.08, "Ni2": -0.18}, "mean_basin_volumes_Å3": {"Ni": 12.3, "Si": 10.8, "Bi": 18.4}}, "structure": {"cell": {"a": 3.76, "c": 6.399}, "sites": [["Ni", "1a", 0, 0, 0], ["Ni", "4i", 0, 0.5, 0.2993], ["Si", "1b", 0, 0, 0.5], ["Bi", "1c", 0.5, 0.5, 0]], "relaxed_in": "r²SCAN", "starting_structure": "a guess, made by putting other elements into a structure that a learned potential had relaxed, and scaling its cell"}, "ground_state": {"method": "r²SCAN", "program": "our DFT code", "energy_above_hull_meV_per_atom": 178, "magnetic_order": "none"}, "run_times": {"this_property": ["Our DFT code, r²SCAN single point with Bader charges (7 atoms, 968 k-points): 26 s on 4 vCPUs (AMD EPYC)."]}}